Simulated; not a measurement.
{"formula": "Ag2CmO4", "space_group": "C2/c", "property": "effective masses", "method": {"name": "r²SCAN without spin–orbit coupling or phonons, as the bare bands' conductivity masses, averaged over each edge's carriers at 300 K", "program": "The DFT code and BoltzTraP2 26.3.1"}, "notes": ["A carrier's mass is the harmonic mean over directions.", "The distance to the next band is the least at one k-point, among the states within 0.1 eV of the edge.", "A density-of-states mass is that of one band with both spins which would hold as many carriers.", "The moments are held in their order, which a real crystal may have lost at 300 K. Another order, even of nearly the same energy, can halve or double a heavy mass.", "In reality an actinide's 5f bands are much changed by spin–orbit coupling and by correlation, which are left out, so the figures for any edge that is made of them are only a rough guide.", "The remaining notes are on the crystal's structure and ground state.", "Nearly all the compounds of Cm from which the hull is built are copies of like elements' compounds, so a missing competing phase is likelier than usual.", "A non-collinear magnetic order, of which none was calculated, may be lower.", "r²SCAN can choose the wrong magnetic order, or give one to a crystal that really has none."], "caution": "Some of these results are doubtful; see the notes after them.", "values": {"electron_mass_mₑ": 1.4, "electron_masses_by_direction_mₑ": {"at 9° from the normal to the ab plane": 1.1, "at 9° from a": 1.5, "along b": 1.7}, "electron_density_of_states_mass_mₑ": 0.83, "effective_density_of_conduction_states_at_300_K_per_cm3": 1.9e+19, "conduction_bottom_at": "Γ", "distance_to_the_next_conduction_band_of_its_spin_eV": 0.54, "distance_to_the_conduction_bottom_of_the_other_spin_eV": 0.19, "hole_mass_mₑ": 3.5, "hole_masses_by_direction_mₑ": {"at 21° from the normal to the ab plane": 1.4, "along [10−1]": 9.2, "along b": 44}, "hole_density_of_states_mass_mₑ": 4.8, "effective_density_of_valence_states_at_300_K_per_cm3": 2.6e+20, "valence_top_at": "Γ", "distance_to_the_next_valence_band_of_its_spin_eV": 0.05, "distance_to_the_valence_top_of_the_other_spin_eV": 0.44}, "structure": {"cell": {"a": 8.312, "b": 10.204, "c": 5.966, "beta": 133.21}, "sites": [["Ag", "4a", 0, 0, 0], ["Ag", "4c", 0.25, 0.25, 0], ["Cm", "4e", 0, 0.3754, 0.25], ["O", "8f", 0.1653, 0.1831, 0.2235], ["O", "8f", 0.1913, 0.4277, 0.0831]], "relaxed_in": "r²SCAN", "starting_structure": "a guess, made by putting other elements into another crystal's structure, with its cell estimated from like compounds, by learned potentials and a fit to DFT's volumes"}, "ground_state": {"method": "r²SCAN", "program": "dft", "energy_above_hull_meV_per_atom": 0, "magnetic_order": "ferrimagnetic"}, "notes_on_the_results": {"notes": ["The gap of these bands, 0.11 eV, is well under HSE06's, 1.20, so their edges may be other states than the real ones, or have other shapes.", "The remaining notes are on the crystal's structure and ground state.", "Without a U, the gap in r²SCAN of a compound with moments on an open d shell can be several times too narrow."], "on_the_method": {"known_error": "We have no test on magnets or on bands as narrow as its holes', whose masses depend strongly on the functional, and whose real carriers often hop as small polarons."}}, "run_times": {"this_property": ["r²SCAN single point with band energies, 6 runs (14 atoms, 252 k-points, spin-polarised): from 40 s (bands at 1 k-point) to 1.9 min (bands at 295 k-points) on 16 vCPUs, summing to 7.4 min.", "BoltzTraP2, band interpolation and Boltzmann transport (14 atoms, 6 bands, 609 irreducible k-points): 7 s on 4 vCPUs (AMD EPYC).", "Together these used 2.0 vCPU-hours."]}}